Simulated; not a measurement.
{"material": "F-43m BeS(110) on I-42d ZnCN₂(110)", "family": "junctions of semiconductors and insulators", "design": {"substrate": "ZnCN2", "film": "BeS", "fit": 1}, "method": "One abrupt interface between two stoichiometric slabs in vacuum, at 0 K, with the film strained to the substrate. Indices are on the axes of each space group's standard setting. Each crystal was relaxed beforehand in r²SCAN+rVV10 in VASP. The learned potential PET-MAD ranked its faces and endings, and with D3 chose the arrangement, and but for magnetic metals and some other magnets set the film's thinning and inner displacements and each slab's far face, which DFT holds as they are. r²SCAN+rVV10 in our DFT code (PAW, 480 eV, dipole correction) relaxed up to 6 Å on each side of the interface, and the same atoms of each slab alone, for up to three pairs of endings. The values are those of the pair with the highest work of separation less the cost of its two cuts, which is the potential's less what the bare slabs gain in DFT. Band edges are those of the unstrained bulk crystals in HSE06, plus any spin–orbit shift from r²SCAN in VASP, lined up by the atoms' potentials in each slab's middle, and followed to the interface along any field there.", "check_against_measurements": {"summary": "The valence offsets were compared with published measurements on 103 pairs, whatever face was measured, and the conduction offsets on 40, many of them derived from measured gaps. They were 0.91 and 0.93 eV off (root mean square). Half of the valence offsets were within 0.38 eV, but 19 missed by over 1 eV, and the worst by 3.9 eV. Sorted afterwards, those with a face that is said to be made neutral by a partly filled plane, or with a warning of a field, did no better than predicting no change, and those with a gap of over 6 eV were about 1.2 eV off. The work and the dipole are unchecked. About a fifth of the library was added after this comparison: most of its magnets, ordered alloys and semimetals, every crystal of over 24 atoms, and those with Pr, Nd or a noble gas.", "properties": {"valence offset": {"bar": "missed, with a mean error in a change of 0.92 eV, against a bar of 0.35 and 1.76 for predicting no change", "least_change_taken_as_resolved": "0.95 eV"}, "conduction offset": {"bar": "missed, with a mean error in a change of 0.70 eV, against a bar of 0.35 and 1.42 for predicting no change", "least_change_taken_as_resolved": "0.95 eV"}}}, "known_limit": "Our DFT code often warns that a k-mesh, which is shifted off Γ, lacks the crystal's symmetry. For 107 bulk crystals with that warning, the HSE06 gaps were within 0.1 eV of VASP's. Its effect on the slabs is untested.", "warnings": ["Nothing tests how far the two crystals would react in time, or whether this interface could be grown. Other faces, endings or oxygen contents can give very different values."], "substrate": {"formula": "ZnCN2", "space_group": "I-42d", "lattice_lengths_A": [8.693, 8.693, 5.449], "face": "(110)", "cells_in_the_ending": 1, "outer_planes_before_relaxing": "N, ZnC at 0.5 Å, N₂ at 0.8 Å, ZnC at 1.1 Å", "on_the_relaxed_bare_face": "each element's outermost atom lies at a depth of 0.0 Å for N, 0.3 Å for C and 0.9 Å for Zn", "hse06_gap_eV": 4.92, "r2scan_rvv10_gap_without_spin_orbit_coupling_eV": 3.79, "spin_orbit_coupling_included": true, "bare_ionisation_energy_eV": 7.4, "bare_electron_affinity_eV": 2.48}, "film": {"formula": "BeS", "space_group": "F-43m", "lattice_lengths_A": [4.865, 4.865, 4.865], "face": "(110)", "cells_in_the_ending": 1, "outer_planes_before_relaxing": "BeS, BeS at 1.7 Å", "on_the_relaxed_bare_face": "each element's outermost atom lies at a depth of 0.0 Å for S and 0.5 Å for Be", "note": "The lattice lengths are the unstrained crystal's, and the bare levels the strained film's.", "hse06_gap_eV": 4.08, "r2scan_rvv10_gap_without_spin_orbit_coupling_eV": 3.53, "spin_orbit_coupling_included": false, "bare_ionisation_energy_eV": 7.18, "bare_electron_affinity_eV": 3.1}, "fit": "6 cells of BeS(110) on 3 of ZnCN₂(110), with [1-10] along [1-1-1], in 100.5 Å² and 276 atoms; the film is strained by +2.4% and −2.3% in the plane and −0.4% along its normal", "values": {"valence_offset_eV": 0.61, "conduction_offset_eV": -0.23, "work_of_separation_J_per_m2": 0.7, "shortest_distance_across_A": 1.7, "interface_dipole_eV": 0.39, "alignment": "straddling (type I), with the lower conduction edge in BeS and the higher valence edge in BeS"}, "standard_errors": {}, "definitions": {"valence_offset_eV": "The film's valence edge less the substrate's.", "conduction_offset_eV": "The film's conduction edge less the substrate's.", "work_of_separation_J_per_m2": "The energy to part the interface into two relaxed slabs, with the film still strained.", "shortest_distance_across_A": "The shortest distance between an atom of the substrate and one of the film.", "interface_dipole_eV": "How far joining raises the film's levels against the substrate's, from where a common vacuum level puts them."}, "search": ["the learned potential PET-MAD, with D3's dispersion, relaxed 32 placings, and has a work of separation of 0.68 J/m² for this one", "ZnCN₂ ends, before relaxing and in one cell of its face, in N, ZnC at 0.5 Å, N₂ at 0.8 Å, ZnC at 1.1 Å", "BeS ends, before relaxing and in one cell of its face, in BeS, BeS at 1.7 Å"], "other_endings": [], "bonding": "shortest distance across 1.70 Å (Be–N, the film's atom first); contacts within 1.17 times their covalent radii and 0.7 Å of both atoms' shortest: Be–N 4.0 per nm² at 1.70–1.85 Å, S–Zn 3.0 per nm² at 2.37–2.43 Å", "structure": {"cell_A": [[-2.725, 6.147, 0.0], [-13.623, -6.147, 0.0], [0.0, 0.0, 50.4]], "symbols": "N C Zn N N Zn C N N C Zn N N Zn C N N C Zn N N Zn C N N C Zn N N Zn C N N C Zn N N Zn C N N C Zn N N Zn C N N C Zn N N Zn C N N C Zn N N Zn C N N C Zn N N Zn C N N C Zn N N Zn C N N C Zn N N Zn C N N C Zn N N Zn C N N C Zn N N Zn C N N C Zn N N Zn C N N C Zn N N Zn C N N C Zn N N Zn C N N C Zn N N Zn C N N C Zn N N Zn C N Be S Be S Be S Be S Be S Be S Be S Be S Be S Be S Be S Be S Be S Be S Be S Be S Be S Be S Be S Be S Be S Be S Be S Be S Be S Be S Be S Be S Be S Be S Be S Be S Be S Be S Be S Be S Be S Be S Be S Be S Be S Be S Be S Be S Be S Be S Be S Be S Be S Be S Be S Be S Be S Be S Be S Be S Be S Be S Be S Be S Be S Be S Be S Be S Be S Be S", "substrate_atoms": 144, "positions_from_the_learned_potential_A": [[-7.2, 1.43, 7.46], [-6.1, 1.83, 7.69], [-4.85, 4.11, 8.28], [-4.94, 2.26, 7.9], [-3.66, -0.87, 8.21], [-8.86, 1.15, 8.34], [-4.78, -1.21, 8.57], [-5.88, -1.47, 9.0], [-8.66, 1.42, 10.39], [-7.54, 1.14, 10.79], [-3.4, 4.97, 10.99], [-6.42, 0.79, 11.14], [-5.02, 3.85, 11.23], [-4.78, 1.84, 11.48], [-6.13, 4.22, 11.59], [-4.51, -1.6, 12.0], [-9.97, 1.61, 13.47], [-8.85, 1.95, 13.85], [-4.77, -1.82, 13.98], [-7.74, 2.33, 14.18], [-3.65, 5.41, 14.34], [-6.13, 1.26, 14.54], [-4.77, 5.02, 14.67], [-5.88, 4.69, 15.06], [-5.88, 1.46, 16.54], [-10.22, 1.13, 16.92], [-3.41, -1.26, 17.06], [-9.1, 0.74, 17.26], [-7.74, 3.81, 17.41], [-7.49, 1.82, 17.61], [-6.13, -1.95, 17.75], [-4.52, 4.53, 18.13], [-7.22, 1.58, 19.6], [-6.09, 1.9, 19.96], [-4.79, 4.28, 20.1], [-4.97, 2.28, 20.26], [-3.65, -0.75, 20.45], [-8.84, 1.24, 20.65], [-4.78, -1.11, 20.74], [-5.9, -1.44, 21.08], [-8.5, 1.56, 22.62], [-7.35, 1.28, 22.91], [-3.61, 4.88, 23.18], [-6.2, 0.92, 23.13], [-5.39, 3.87, 23.36], [-4.62, 1.99, 23.65], [-6.42, 4.32, 23.85], [-4.75, -1.38, 24.28], [-1.75, 1.43, 7.46], [-14.28, -4.32, 7.69], [-13.02, -2.03, 8.28], [-13.12, -3.89, 7.9], [-14.56, -0.87, 8.21], [-3.41, 1.15, 8.34], [-15.68, -1.21, 8.57], [-3.16, 4.68, 9.0], [-3.21, 1.42, 10.39], [-2.09, 1.14, 10.79], [-11.58, -1.18, 10.99], [-0.97, 0.79, 11.14], [-13.19, -2.3, 11.23], [-12.96, -4.31, 11.48], [-14.3, -1.92, 11.59], [-15.4, -1.6, 12.0], [-4.52, 1.61, 13.47], [-3.41, 1.95, 13.85], [-2.04, 4.33, 13.98], [-2.29, 2.33, 14.18], [-11.83, -0.74, 14.34], [-0.68, 1.26, 14.54], [-12.94, -1.13, 14.67], [-14.06, -1.46, 15.06], [-14.06, -4.69, 16.54], [-4.77, 1.13, 16.92], [-14.3, -1.26, 17.06], [-3.65, 0.74, 17.26], [-2.29, 3.81, 17.41], [-2.04, 1.82, 17.61], [-3.41, 4.2, 17.75], [-12.69, -1.61, 18.13], [-1.7, 1.59, 19.59], [-14.2, -4.27, 19.98], [-12.93, -1.91, 20.14], [-13.08, -3.92, 20.33], [-14.57, -0.86, 20.53], [-3.34, 1.23, 20.62], [-15.7, -1.19, 20.85], [-3.21, 4.67, 21.21], [-2.97, 1.55, 22.58], [-1.88, 1.2, 23.0], [-11.74, -1.51, 23.29], [-0.8, 0.76, 23.39], [-13.47, -2.59, 23.28], [-12.7, -4.46, 23.81], [-14.52, -2.2, 23.77], [-1.96, 4.33, 24.25], [-12.65, 1.43, 7.46], [-11.55, 1.83, 7.69], [-7.57, -2.03, 8.28], [-10.39, 2.26, 7.9], [-9.11, -0.87, 8.21], [-11.58, -4.99, 8.34], [-10.23, -1.21, 8.57], [-11.33, -1.47, 9.0], [-11.38, -4.73, 10.39], [-12.99, 1.14, 10.79], [-6.13, -1.18, 10.99], [-11.87, 0.79, 11.14], [-7.75, -2.3, 11.23], [-10.23, 1.84, 11.48], [-8.85, -1.92, 11.59], [-9.96, -1.6, 12.0], [-12.69, -4.53, 13.47], [-11.58, -4.2, 13.85], [-10.22, -1.82, 13.98], [-10.46, -3.81, 14.18], [-6.38, -0.74, 14.34], [-11.58, 1.26, 14.54], [-7.49, -1.13, 14.67], [-8.61, -1.46, 15.06], [-11.33, 1.46, 16.54], [-12.94, -5.02, 16.92], [-8.85, -1.26, 17.06], [-14.55, 0.74, 17.26], [-10.46, -2.33, 17.41], [-10.22, -4.33, 17.61], [-11.58, -1.95, 17.75], [-7.24, -1.61, 18.13], [-12.66, 1.54, 19.58], [-11.56, 1.9, 19.97], [-7.56, -1.85, 20.1], [-10.46, 2.3, 20.31], [-9.17, -0.76, 20.53], [-11.49, -5.04, 20.67], [-10.28, -1.1, 20.91], [-11.4, -1.39, 21.31], [-10.95, -4.85, 22.64], [-12.68, 1.03, 23.25], [-6.29, -1.12, 23.0], [-11.67, 0.7, 23.94], [-7.9, -2.29, 23.24], [-9.97, 1.97, 23.85], [-8.99, -2.18, 23.75], [-10.11, -2.17, 24.26], [-3.13, 4.07, 42.44], [-13.77, 1.12, 42.94], [-14.85, 0.63, 41.2], [-15.31, -1.42, 41.15], [-2.82, 4.21, 39.43], [-13.73, 1.14, 39.46], [-14.85, 0.63, 37.74], [-15.31, -1.42, 37.74], [-2.81, 4.22, 36.03], [-13.72, 1.14, 36.03], [-14.85, 0.63, 34.32], [-15.31, -1.42, 34.32], [-2.81, 4.22, 32.6], [-13.72, 1.14, 32.6], [-14.85, 0.63, 30.89], [-15.31, -1.42, 30.89], [-2.82, 4.22, 29.19], [-13.73, 1.15, 29.17], [-12.22, -5.44, 27.49], [-15.33, -1.36, 27.51], [-2.72, 4.18, 25.76], [-11.3, -4.77, 25.75], [-12.21, -0.03, 42.44], [-9.23, 3.17, 42.94], [-10.31, 2.68, 41.2], [-10.77, 0.63, 41.15], [-11.9, 0.12, 39.43], [-9.19, 3.19, 39.46], [-10.31, 2.68, 37.74], [-10.77, 0.63, 37.74], [-11.9, 0.12, 36.03], [-9.18, 3.19, 36.03], [-10.31, 2.68, 34.32], [-10.77, 0.63, 34.32], [-11.9, 0.12, 32.6], [-9.18, 3.19, 32.6], [-10.31, 2.68, 30.89], [-10.77, 0.63, 30.89], [-11.89, 0.12, 29.14], [-9.18, 3.18, 29.2], [-10.34, 2.62, 27.52], [-10.79, 0.63, 27.37], [-12.18, 0.32, 25.65], [-9.13, 2.9, 25.85], [-7.67, 2.02, 42.44], [-4.69, 5.21, 42.94], [-5.77, 4.73, 41.2], [-6.23, 2.68, 41.15], [-7.36, 2.16, 39.43], [-4.65, 5.24, 39.46], [-5.77, 4.73, 37.74], [-6.23, 2.68, 37.74], [-7.35, 2.17, 36.03], [-4.64, 5.24, 36.03], [-5.77, 4.73, 34.32], [-6.23, 2.68, 34.32], [-7.35, 2.17, 32.6], [-4.64, 5.24, 32.6], [-5.77, 4.73, 30.89], [-6.23, 2.68, 30.89], [-7.36, 2.14, 29.22], [-4.63, 5.24, 29.23], [-5.68, 4.69, 27.51], [-6.18, 2.62, 27.52], [-7.51, 1.78, 26.25], [-4.53, 5.23, 25.9], [-1.77, 1.0, 42.44], [-12.41, -1.96, 42.94], [-13.49, -2.45, 41.2], [-13.95, -4.49, 41.15], [-1.46, 1.14, 39.43], [-12.37, -1.94, 39.46], [-13.48, -2.44, 37.74], [-13.95, -4.49, 37.74], [-1.45, 1.14, 36.03], [-12.36, -1.93, 36.03], [-13.48, -2.44, 34.32], [-13.95, -4.49, 34.32], [-1.45, 1.14, 32.6], [-12.36, -1.93, 32.6], [-13.48, -2.44, 30.89], [-13.95, -4.49, 30.89], [-1.47, 1.15, 29.22], [-12.34, -1.92, 29.23], [-13.51, -2.31, 27.54], [-14.01, -4.38, 27.52], [-1.74, 1.02, 26.18], [-12.45, -1.68, 25.93], [-10.85, -3.1, 42.44], [-7.87, 0.09, 42.94], [-8.94, -0.4, 41.2], [-9.4, -2.44, 41.15], [-10.54, -2.96, 39.43], [-7.82, 0.11, 39.46], [-8.94, -0.39, 37.74], [-9.41, -2.44, 37.74], [-10.53, -2.96, 36.03], [-7.82, 0.12, 36.03], [-8.94, -0.39, 34.32], [-9.41, -2.44, 34.32], [-10.53, -2.96, 32.6], [-7.82, 0.12, 32.6], [-8.94, -0.39, 30.89], [-9.41, -2.44, 30.89], [-10.53, -2.95, 29.17], [-7.83, 0.1, 29.17], [-8.9, -0.45, 27.39], [-9.41, -2.45, 27.45], [-10.69, -2.7, 25.77], [-7.62, -0.12, 25.73], [-6.31, -1.05, 42.44], [-3.33, 2.14, 42.94], [-4.4, 1.65, 41.2], [-4.86, -0.4, 41.15], [-6.0, -0.91, 39.43], [-3.28, 2.16, 39.46], [-4.4, 1.65, 37.74], [-4.87, -0.4, 37.74], [-5.99, -0.91, 36.03], [-3.28, 2.17, 36.03], [-4.4, 1.65, 34.32], [-4.87, -0.4, 34.32], [-5.99, -0.91, 32.6], [-3.28, 2.17, 32.6], [-4.4, 1.65, 30.89], [-4.87, -0.4, 30.89], [-5.99, -0.92, 29.17], [-3.29, 2.16, 29.19], [-4.41, 1.57, 27.49], [-4.8, -0.5, 27.47], [-5.72, -1.23, 25.7], [-3.39, 2.13, 25.76]], "relaxed_positions_A": [[-7.2, 1.43, 7.46], [-6.1, 1.83, 7.69], [-4.85, 4.11, 8.28], [-4.94, 2.26, 7.9], [-3.66, -0.87, 8.21], [-8.86, 1.15, 8.34], [-4.78, -1.21, 8.57], [-5.88, -1.47, 9.0], [-8.66, 1.42, 10.39], [-7.54, 1.14, 10.79], [-3.4, 4.97, 10.99], [-6.42, 0.79, 11.14], [-5.02, 3.85, 11.23], [-4.78, 1.84, 11.48], [-6.13, 4.22, 11.59], [-4.51, -1.6, 12.0], [-9.97, 1.61, 13.47], [-8.85, 1.95, 13.85], [-4.77, -1.82, 13.98], [-7.74, 2.33, 14.18], [-3.65, 5.41, 14.34], [-6.13, 1.26, 14.54], [-4.77, 5.02, 14.67], [-5.88, 4.69, 15.06], [-5.88, 1.46, 16.54], [-10.22, 1.13, 16.92], [-3.41, -1.26, 17.06], [-9.1, 0.74, 17.26], [-7.74, 3.81, 17.41], [-7.49, 1.82, 17.61], [-6.13, -1.95, 17.75], [-4.52, 4.53, 18.13], [-7.2, 1.58, 19.6], [-6.08, 1.91, 19.96], [-4.79, 4.3, 20.12], [-4.96, 2.3, 20.27], [-3.66, -0.73, 20.43], [-8.83, 1.26, 20.65], [-4.78, -1.11, 20.74], [-5.9, -1.44, 21.1], [-8.5, 1.57, 22.63], [-7.34, 1.29, 22.91], [-3.63, 4.89, 23.21], [-6.2, 0.91, 23.13], [-5.39, 3.86, 23.35], [-4.61, 1.98, 23.67], [-6.42, 4.31, 23.84], [-4.75, -1.38, 24.29], [-1.75, 1.43, 7.46], [-14.28, -4.32, 7.69], [-13.02, -2.03, 8.28], [-13.12, -3.89, 7.9], [-14.56, -0.87, 8.21], [-3.41, 1.15, 8.34], [-15.68, -1.21, 8.57], [-3.16, 4.68, 9.0], [-3.21, 1.42, 10.39], [-2.09, 1.14, 10.79], [-11.58, -1.18, 10.99], [-0.97, 0.79, 11.14], [-13.19, -2.3, 11.23], [-12.96, -4.31, 11.48], [-14.3, -1.92, 11.59], [-15.4, -1.6, 12.0], [-4.52, 1.61, 13.47], [-3.41, 1.95, 13.85], [-2.04, 4.33, 13.98], [-2.29, 2.33, 14.18], [-11.83, -0.74, 14.34], [-0.68, 1.26, 14.54], [-12.94, -1.13, 14.67], [-14.06, -1.46, 15.06], [-14.06, -4.69, 16.54], [-4.77, 1.13, 16.92], [-14.3, -1.26, 17.06], [-3.65, 0.74, 17.26], [-2.29, 3.81, 17.41], [-2.04, 1.82, 17.61], [-3.41, 4.2, 17.75], [-12.69, -1.61, 18.13], [-1.69, 1.59, 19.59], [-14.2, -4.26, 19.98], [-12.94, -1.88, 20.15], [-13.08, -3.9, 20.33], [-14.58, -0.83, 20.51], [-3.33, 1.24, 20.62], [-15.71, -1.17, 20.86], [-3.21, 4.68, 21.23], [-2.96, 1.56, 22.58], [-1.87, 1.21, 23.0], [-11.73, -1.5, 23.3], [-0.79, 0.77, 23.43], [-13.45, -2.56, 23.26], [-12.69, -4.43, 23.83], [-14.51, -2.18, 23.75], [-1.95, 4.34, 24.25], [-12.65, 1.43, 7.46], [-11.55, 1.83, 7.69], [-7.57, -2.03, 8.28], [-10.39, 2.26, 7.9], [-9.11, -0.87, 8.21], [-11.58, -4.99, 8.34], [-10.23, -1.21, 8.57], [-11.33, -1.47, 9.0], [-11.38, -4.73, 10.39], [-12.99, 1.14, 10.79], [-6.13, -1.18, 10.99], [-11.87, 0.79, 11.14], [-7.75, -2.3, 11.23], [-10.23, 1.84, 11.48], [-8.85, -1.92, 11.59], [-9.96, -1.6, 12.0], [-12.69, -4.53, 13.47], [-11.58, -4.2, 13.85], [-10.22, -1.82, 13.98], [-10.46, -3.81, 14.18], [-6.38, -0.74, 14.34], [-11.58, 1.26, 14.54], [-7.49, -1.13, 14.67], [-8.61, -1.46, 15.06], [-11.33, 1.46, 16.54], [-12.94, -5.02, 16.92], [-8.85, -1.26, 17.06], [-14.55, 0.74, 17.26], [-10.46, -2.33, 17.41], [-10.22, -4.33, 17.61], [-11.58, -1.95, 17.75], [-7.24, -1.61, 18.13], [-12.66, 1.55, 19.58], [-11.56, 1.9, 19.96], [-7.56, -1.83, 20.11], [-10.45, 2.31, 20.3], [-9.16, -0.74, 20.51], [-11.5, -5.02, 20.69], [-10.27, -1.08, 20.9], [-11.39, -1.37, 21.3], [-10.95, -4.82, 22.64], [-12.66, 1.04, 23.23], [-6.31, -1.13, 23.02], [-11.66, 0.69, 23.92], [-7.9, -2.32, 23.22], [-9.97, 1.95, 23.86], [-8.99, -2.2, 23.74], [-10.1, -2.18, 24.27], [-3.13, 4.06, 42.47], [-13.78, 1.11, 42.97], [-14.85, 0.62, 41.23], [-15.31, -1.43, 41.18], [-2.82, 4.2, 39.46], [-13.73, 1.13, 39.49], [-14.85, 0.62, 37.78], [-15.32, -1.43, 37.78], [-2.82, 4.2, 36.06], [-13.73, 1.13, 36.06], [-14.85, 0.62, 34.35], [-15.32, -1.43, 34.35], [-2.82, 4.2, 32.63], [-13.73, 1.13, 32.63], [-14.85, 0.62, 30.92], [-15.32, -1.43, 30.92], [-2.82, 4.21, 29.21], [-13.73, 1.15, 29.19], [-12.21, -5.45, 27.51], [-15.33, -1.37, 27.53], [-2.7, 4.19, 25.78], [-11.29, -4.77, 25.77], [-12.21, -0.04, 42.47], [-9.24, 3.15, 42.97], [-10.31, 2.67, 41.23], [-10.77, 0.62, 41.18], [-11.9, 0.1, 39.46], [-9.19, 3.18, 39.49], [-10.31, 2.67, 37.78], [-10.78, 0.62, 37.78], [-11.9, 0.11, 36.06], [-9.19, 3.18, 36.06], [-10.31, 2.67, 34.35], [-10.78, 0.62, 34.35], [-11.9, 0.11, 32.63], [-9.19, 3.18, 32.63], [-10.31, 2.67, 30.92], [-10.78, 0.62, 30.92], [-11.89, 0.12, 29.16], [-9.19, 3.17, 29.22], [-10.34, 2.62, 27.53], [-10.8, 0.63, 27.38], [-12.18, 0.3, 25.66], [-9.13, 2.91, 25.86], [-7.67, 2.01, 42.47], [-4.7, 5.2, 42.97], [-5.77, 4.71, 41.23], [-6.23, 2.67, 41.18], [-7.36, 2.15, 39.46], [-4.65, 5.22, 39.49], [-5.77, 4.72, 37.78], [-6.23, 2.67, 37.78], [-7.36, 2.16, 36.06], [-4.64, 5.23, 36.06], [-5.77, 4.72, 34.35], [-6.23, 2.67, 34.35], [-7.36, 2.16, 32.63], [-4.64, 5.23, 32.63], [-5.77, 4.72, 30.92], [-6.23, 2.67, 30.92], [-7.37, 2.13, 29.25], [-4.63, 5.23, 29.25], [-5.68, 4.68, 27.53], [-6.18, 2.61, 27.53], [-7.51, 1.78, 26.26], [-4.53, 5.22, 25.9], [-1.77, 0.99, 42.47], [-12.42, -1.97, 42.97], [-13.49, -2.46, 41.23], [-13.95, -4.5, 41.18], [-1.46, 1.13, 39.46], [-12.37, -1.95, 39.49], [-13.49, -2.45, 37.78], [-13.95, -4.5, 37.78], [-1.46, 1.13, 36.06], [-12.36, -1.94, 36.06], [-13.49, -2.45, 34.35], [-13.95, -4.5, 34.35], [-1.46, 1.13, 32.63], [-12.36, -1.94, 32.63], [-13.49, -2.45, 30.92], [-13.95, -4.5, 30.92], [-1.48, 1.14, 29.24], [-12.35, -1.92, 29.25], [-13.51, -2.33, 27.56], [-14.01, -4.4, 27.52], [-1.72, 1.01, 26.14], [-12.46, -1.7, 25.94], [-10.85, -3.11, 42.47], [-7.88, 0.08, 42.97], [-8.95, -0.41, 41.23], [-9.41, -2.46, 41.18], [-10.54, -2.97, 39.46], [-7.83, 0.1, 39.49], [-8.95, -0.41, 37.78], [-9.41, -2.46, 37.78], [-10.54, -2.97, 36.06], [-7.82, 0.11, 36.06], [-8.95, -0.41, 34.35], [-9.41, -2.46, 34.35], [-10.54, -2.97, 32.63], [-7.82, 0.11, 32.63], [-8.95, -0.41, 30.92], [-9.41, -2.46, 30.92], [-10.54, -2.95, 29.2], [-7.83, 0.09, 29.19], [-8.9, -0.44, 27.4], [-9.41, -2.45, 27.47], [-10.68, -2.69, 25.79], [-7.62, -0.11, 25.73], [-6.31, -1.06, 42.47], [-3.34, 2.13, 42.97], [-4.41, 1.64, 41.23], [-4.87, -0.41, 41.18], [-6.0, -0.92, 39.46], [-3.29, 2.15, 39.49], [-4.41, 1.64, 37.78], [-4.87, -0.41, 37.78], [-6.0, -0.92, 36.06], [-3.28, 2.15, 36.06], [-4.41, 1.64, 34.35], [-4.87, -0.41, 34.35], [-6.0, -0.92, 32.63], [-3.28, 2.15, 32.63], [-4.41, 1.64, 30.92], [-4.87, -0.41, 30.92], [-5.99, -0.94, 29.19], [-3.29, 2.15, 29.21], [-4.4, 1.56, 27.5], [-4.79, -0.5, 27.49], [-5.71, -1.22, 25.72], [-3.38, 2.13, 25.76]], "largest_force_eV_per_A": 0.045}, "run_times": ["structure search with the learned potential PET-MAD and D3 (276 atoms): 887 s on 16 vCPUs (Intel Xeon).", "r²SCAN+rVV10 potentials and edges of a bulk crystal in our DFT code, 2 runs (2 to 16 atoms): 4 to 10 s each on 16 vCPUs (AMD EPYC).", "HSE06 band edges of a bulk crystal in our DFT code, 2 runs (2 to 16 atoms): 6 to 15 s each on 16 vCPUs (AMD EPYC).", "r²SCAN+rVV10 relaxation of a slab in our DFT code, 3 runs (132 to 276 atoms): 112 to 1,797 s each on 16 vCPUs (AMD EPYC, Intel Xeon).", "r²SCAN+rVV10 single point of a slab in our DFT code, 3 runs (132 to 276 atoms): 75 to 245 s each on 16 vCPUs (AMD EPYC, Intel Xeon)."]}